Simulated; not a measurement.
{"series": "Selective deposition: each precursor on a layer of ethanedithiol [1,2-ethanedithiol] on amorphous Al₂O₃ with 7.2 OH per nm²", "what_changes": "the precursor", "about": "These values are gathered from the members' own records, and the series may have further members that aren't given here. A pair of members is compared in the methods that have both. The methods disagree on it if two put it in opposite orders, each by more than any stated margin, and it's otherwise too close to tell if one is within that margin. Signs are counted likewise. A percentage is null where the mean size is within the margin. Agreement between methods doesn't show that they're right.", "quantities": [{"quantity": "the whole precursor's adsorption energy on the full layer, in eV", "methods_and_checks": ["Plane-wave PAW DFT on slabs in the DFT code. Learned potentials proposed the structures, r²SCAN+rVV10 converged them, and any other method is a single point on those. Energies have no zero-point terms. Each member has the fastest of its searched reactions, by transition-state theory at 250 °C and 10 Pa, so the sort can change along the series. A product can fall back until its by-product leaves, or until a further step uses it up, which is assumed to take a second. An H atom that splits off an arriving molecule on a metal is assumed not to return. The layer is one packing in a small periodic cell, on an ideal slab, and a missing molecule repeats in every cell. A real layer has a range of gaps, and boundaries and dirt, and can spread aside to make room. A co-reactant can also change it, as by hydrolysing a silane's remaining ligands. So these numbers don't say whether a real film grows. No barrier in a layer has been checked against a measurement. Forty cases on layers were searched again, from another seed and with twice the effort. In r²SCAN+rVV10, 76 bound states moved by 0.06 eV on average (5% of the binding), and three were lower by 0.2 to 0.9 eV. 126 reactions' tops moved by 0.15 eV (13% of their mean distance from the gas's level): 12 were lower by 0.2 to 1.3 eV, and 14 higher by 0.2 to 1.0. So the fastest rate at 250 °C moved over a hundredfold on 17 of 75 faces. Both searches share their potentials and their rules for sites, and can miss the same path. These are calculated steps on ideal slabs, and no forecast of whether or where a film grows, even where the methods agree. A rule that we built on such steps called 22 of 50 published cases of selective deposition rightly (44%), where always saying “no selectivity” gets 25."], "members": [{"member": "MoCl₅ [molybdenum pentachloride]", "r²SCAN+rVV10": -1.34, "rev-vdW-DF2": -1.24, "optB88-vdW": -1.46, "HSE06-D3(BJ)": -1.49}, {"member": "MoO₂Cl₂ [dichlorodioxomolybdenum]", "r²SCAN+rVV10": -1.09, "rev-vdW-DF2": -0.9, "optB88-vdW": -1.1, "HSE06-D3(BJ)": -1.32, "ωB97M-V": -1.11}], "agreement": {"margin": 0.1, "all methods": {"on_each_member's_sign": {"agree": 2, "disagree": 0}, "on_each_pair's_order": {"agree": 1, "disagree": 0}}, "rev-vdW-DF2 against r²SCAN+rVV10": {"on_each_member's_sign": {"agree": 2, "disagree": 0}, "on_each_pair's_order": {"agree": 1, "disagree": 0}, "mean_difference": 0.145, "mean_absolute_difference_as_percent_of_the_mean_size": 11.9, "mean_absolute_difference_in_changes_between_members_as_percent_of_their_mean_size": 36.0}, "optB88-vdW against r²SCAN+rVV10": {"on_each_member's_sign": {"agree": 2, "disagree": 0}, "on_each_pair's_order": {"agree": 1, "disagree": 0}, "mean_difference": -0.065, "mean_absolute_difference_as_percent_of_the_mean_size": 5.3, "mean_absolute_difference_in_changes_between_members_as_percent_of_their_mean_size": 44.0}, "HSE06-D3(BJ) against r²SCAN+rVV10": {"on_each_member's_sign": {"agree": 2, "disagree": 0}, "on_each_pair's_order": {"agree": 1, "disagree": 0}, "mean_difference": -0.19, "mean_absolute_difference_as_percent_of_the_mean_size": 15.6, "mean_absolute_difference_in_changes_between_members_as_percent_of_their_mean_size": 32.0}}}, {"quantity": "the energy of the fastest reaction's top on the full layer, from the reactants, in eV", "methods_and_checks": ["Plane-wave PAW DFT on slabs in the DFT code. Learned potentials proposed the structures, r²SCAN+rVV10 converged them, and any other method is a single point on those. Energies have no zero-point terms. Each member has the fastest of its searched reactions, by transition-state theory at 250 °C and 10 Pa, so the sort can change along the series. A product can fall back until its by-product leaves, or until a further step uses it up, which is assumed to take a second. An H atom that splits off an arriving molecule on a metal is assumed not to return. The layer is one packing in a small periodic cell, on an ideal slab, and a missing molecule repeats in every cell. A real layer has a range of gaps, and boundaries and dirt, and can spread aside to make room. A co-reactant can also change it, as by hydrolysing a silane's remaining ligands. So these numbers don't say whether a real film grows. No barrier in a layer has been checked against a measurement. Forty cases on layers were searched again, from another seed and with twice the effort. In r²SCAN+rVV10, 76 bound states moved by 0.06 eV on average (5% of the binding), and three were lower by 0.2 to 0.9 eV. 126 reactions' tops moved by 0.15 eV (13% of their mean distance from the gas's level): 12 were lower by 0.2 to 1.3 eV, and 14 higher by 0.2 to 1.0. So the fastest rate at 250 °C moved over a hundredfold on 17 of 75 faces. Both searches share their potentials and their rules for sites, and can miss the same path. These are calculated steps on ideal slabs, and no forecast of whether or where a film grows, even where the methods agree. A rule that we built on such steps called 22 of 50 published cases of selective deposition rightly (44%), where always saying “no selectivity” gets 25."], "members": [{"member": "MoCl₅ [molybdenum pentachloride]", "note": "[C₂H₅S₂]* + MoCl₅ → Cl* + [C₂H₅S₂]MoCl₄, where the inhibitor's group is in square brackets.", "r²SCAN+rVV10": -1.1, "rev-vdW-DF2": -1.01, "optB88-vdW": -1.24, "HSE06-D3(BJ)": -1.25}, {"member": "MoO₂Cl₂ [dichlorodioxomolybdenum]", "note": "[C₂H₅S₂]* + MoO₂Cl₂ → Cl* + [C₂H₅S₂]MoO₂Cl, where the inhibitor's group is in square brackets. Somewhere on its path other bonds changed too, or an inhibitor was pushed up.", "r²SCAN+rVV10": -0.59, "rev-vdW-DF2": -0.45, "optB88-vdW": -0.64, "HSE06-D3(BJ)": -0.8, "ωB97M-V": -0.59}], "agreement": {"margin": 0.1, "all methods": {"on_each_member's_sign": {"agree": 2, "disagree": 0}, "on_each_pair's_order": {"agree": 1, "disagree": 0}}, "rev-vdW-DF2 against r²SCAN+rVV10": {"on_each_member's_sign": {"agree": 2, "disagree": 0}, "on_each_pair's_order": {"agree": 1, "disagree": 0}, "mean_difference": 0.115, "mean_absolute_difference_as_percent_of_the_mean_size": 13.6, "mean_absolute_difference_in_changes_between_members_as_percent_of_their_mean_size": 9.8}, "optB88-vdW against r²SCAN+rVV10": {"on_each_member's_sign": {"agree": 2, "disagree": 0}, "on_each_pair's_order": {"agree": 1, "disagree": 0}, "mean_difference": -0.095, "mean_absolute_difference_as_percent_of_the_mean_size": 11.2, "mean_absolute_difference_in_changes_between_members_as_percent_of_their_mean_size": 17.6}, "HSE06-D3(BJ) against r²SCAN+rVV10": {"on_each_member's_sign": {"agree": 2, "disagree": 0}, "on_each_pair's_order": {"agree": 1, "disagree": 0}, "mean_difference": -0.18, "mean_absolute_difference_as_percent_of_the_mean_size": 21.3, "mean_absolute_difference_in_changes_between_members_as_percent_of_their_mean_size": 11.8}}}, {"quantity": "the energy of the fastest reaction's top on the layer with one molecule missing, from the reactants, in eV", "methods_and_checks": ["Plane-wave PAW DFT on slabs in the DFT code. Learned potentials proposed the structures, r²SCAN+rVV10 converged them, and any other method is a single point on those. Energies have no zero-point terms. Each member has the fastest of its searched reactions, by transition-state theory at 250 °C and 10 Pa, so the sort can change along the series. A product can fall back until its by-product leaves, or until a further step uses it up, which is assumed to take a second. An H atom that splits off an arriving molecule on a metal is assumed not to return. The layer is one packing in a small periodic cell, on an ideal slab, and a missing molecule repeats in every cell. A real layer has a range of gaps, and boundaries and dirt, and can spread aside to make room. A co-reactant can also change it, as by hydrolysing a silane's remaining ligands. So these numbers don't say whether a real film grows. No barrier in a layer has been checked against a measurement. Forty cases on layers were searched again, from another seed and with twice the effort. In r²SCAN+rVV10, 76 bound states moved by 0.06 eV on average (5% of the binding), and three were lower by 0.2 to 0.9 eV. 126 reactions' tops moved by 0.15 eV (13% of their mean distance from the gas's level): 12 were lower by 0.2 to 1.3 eV, and 14 higher by 0.2 to 1.0. So the fastest rate at 250 °C moved over a hundredfold on 17 of 75 faces. Both searches share their potentials and their rules for sites, and can miss the same path. These are calculated steps on ideal slabs, and no forecast of whether or where a film grows, even where the methods agree. A rule that we built on such steps called 22 of 50 published cases of selective deposition rightly (44%), where always saying “no selectivity” gets 25."], "members": [{"member": "MoCl₅ [molybdenum pentachloride]", "note": "[C₂H₅S₂]* + MoCl₅ → Cl* + [C₂H₅S₂]MoCl₄, where the inhibitor's group is in square brackets. Somewhere on its path other bonds changed too, or an inhibitor was pushed up.", "r²SCAN+rVV10": -1.07, "rev-vdW-DF2": -0.88, "optB88-vdW": -1.11, "HSE06-D3(BJ)": -1.21}, {"member": "MoO₂Cl₂ [dichlorodioxomolybdenum]", "note": "[C₂H₅S₂]* + MoO₂Cl₂ → Cl* + [C₂H₅S₂]MoO₂Cl, where the inhibitor's group is in square brackets. Somewhere on its path other bonds changed too, or an inhibitor was pushed up.", "r²SCAN+rVV10": -0.7, "rev-vdW-DF2": -0.6, "optB88-vdW": -0.78, "HSE06-D3(BJ)": -0.94, "ωB97M-V": -0.7}], "agreement": {"margin": 0.1, "all methods": {"on_each_member's_sign": {"agree": 2, "disagree": 0}, "on_each_pair's_order": {"agree": 1, "disagree": 0}}, "rev-vdW-DF2 against r²SCAN+rVV10": {"on_each_member's_sign": {"agree": 2, "disagree": 0}, "on_each_pair's_order": {"agree": 1, "disagree": 0}, "mean_difference": 0.145, "mean_absolute_difference_as_percent_of_the_mean_size": 16.4, "mean_absolute_difference_in_changes_between_members_as_percent_of_their_mean_size": 24.3}, "optB88-vdW against r²SCAN+rVV10": {"on_each_member's_sign": {"agree": 2, "disagree": 0}, "on_each_pair's_order": {"agree": 1, "disagree": 0}, "mean_difference": -0.06, "mean_absolute_difference_as_percent_of_the_mean_size": 6.8, "mean_absolute_difference_in_changes_between_members_as_percent_of_their_mean_size": 10.8}, "HSE06-D3(BJ) against r²SCAN+rVV10": {"on_each_member's_sign": {"agree": 2, "disagree": 0}, "on_each_pair's_order": {"agree": 1, "disagree": 0}, "mean_difference": -0.19, "mean_absolute_difference_as_percent_of_the_mean_size": 21.5, "mean_absolute_difference_in_changes_between_members_as_percent_of_their_mean_size": 27.0}}}]}